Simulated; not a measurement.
{"series": "Thermal ALD on Mo(111) with Al(CH3)3", "what_changes": "the metal's precursor", "about": "These values are gathered from the members' own records, and the series may have further members that aren't given here. A pair of members is compared in the methods that have both. The methods disagree on it if two put it in opposite orders, each by more than any stated margin, and it's otherwise too close to tell if one is within that margin. Signs are counted likewise. A percentage is null where the mean size is within the margin. Agreement between methods doesn't show that they're right.", "quantities": [{"quantity": "the lowest temperature at which the film grows, limited or not, in K", "methods_and_checks": ["Our own mean-field simulations of thermal ALD on one face of the film, every 25 °C from 50 to 650 °C, with rate constants from plane-wave DFT: rev-vdW-DF2's structures and vibrations, and each functional's single points. Doses are 10 Pa of the precursor for 2 s and 100 Pa of each co-reactant for 10 s. optB88-vdW is close kin to rev-vdW-DF2, and RPBE has no dispersion, which can give a molecule a false barrier to landing. The model has only the film's own surface and buries free carbon only where a quantity says so, so it can miss the decomposition that ends a real window. It assumes that by-products never return, so that an uphill cycle can run, that a dose of Si or B limits itself, and that just one layer of a compound film can react in a cycle, and mixes freely. It also assumes that H and a co-reactant's own species don't crowd the precursor's, though in DFT's layers they do. Many windows rest on that, so a note gives rev-vdW-DF2's value with shared crowding where it differs. Each cycle has its own list of steps, whose choice can change a carbon-bearing precursor's growth hundreds of times, and decide whether there is any. A full layer can jam, since a step's products need their whole size in it, which can give a false lack of growth. Growth can be very sensitive to those sizes: making one residue 7% smaller cut one cycle's a hundredfold, and giving fragments that differ only in H their own sizes, in place of one, moved some onsets by over 200 K, in several functionals alike. Growth counts as the film's where it's near its composition, the precursor doesn't go on depositing with its residues, and no one foreign solid stays favoured, with over one atom a nm² of its foreign elements on the face, through all the doses (in unlimited growth, the precursor's) of the last cycle, or of most of the last ones where they swing. One usually is after some dose, so a real film may be impure. Growth doesn't count as self-limited where a longer dose of the precursor, or of a co-reactant with Al or Zn, was found to raise the deposit steeply, to several layers. All four functionals put every checked deposition from a halide, a carbonyl or RuO4 too far uphill, by about half of its enthalpy's mean size, so a lack of growth, or etching, may be false even where they agree. This model missed our pass mark against published processes (70% of each outcome right, and temperatures within 50 K, better than guessing their median and 75% in order). So did an earlier version, whose cases guided its changes. It ran at its own doses, on flat faces, and is fitted to no case, but wasn't built blind to any. Growth counted, self-limited or not, at any temperature that the paper tried, unless one foreign solid stayed favoured. The figures are rev-vdW-DF2's. Its new cases are too few for a pass. Of 6 processes that grew the metal, it grew it in 3, but all of those are just old cases with one more dose. In 6 that grew an oxide or a nitride, it grew no metal, but nothing else either. For 7 precursors, its temperatures of decomposition were a mean 219 K from the published ones (42% of the absolute temperature; +162 K with its sign), or 120 K (23%; +40 K) if their carbon can become graphite, against 85 K for guessing their median. Many of the published ones are only upper bounds, and one is disputed. On the old cases, which are no test of the changes, it grew the metal in 19 of the 24 that did (RPBE in 4, and rev-vdW-DF2 in 2 if every adsorbate crowds every other), and wrongly in 3 of the 11 that didn't. It was off by 78 K (16%; +58 K) in 18 lowest reported temperatures of growth, against 47 K for guessing, and by 267 K (50%; +255 K) in 8 of decomposition, or 126 K (24%; +37 K) with graphite, against 86 K. Temperatures outside 50 to 650 °C count as those ends, and without graphite 9 of the 15 precursors didn't decompose below 650 °C. Most of the processes that grew the metal burn the ligands of Ru, Rh or Ir, and none confirms the model's growth from a chloride, or of a silicide or an aluminide. The model also missed our pass mark on published processes for Co, Cu, Ni, Pt, W and four nitrides, with no silicide or aluminide among them. They were listed beforehand, but the model was then changed after runs on closely related cycles, and a few weren't calculated. In rev-vdW-DF2 it grew the metal in 13 of 15 that did (7 if every adsorbate crowds every other, and 4 in RPBE), though two of those were only a Cu precursor's own decomposition. The count stayed at 13 until more of nitrogen's steps were added, which made it 14, but that came after these results had been seen, so the gain is no test. It grew the metal in just 2 of 12 more that had been set aside as poorer tests. It grew a conducting nitride in 2 of 10 that did, and only from 450 °C. Of 28 that gave an oxide, another nitride or nothing, it wrongly grew the conductor in 11 (4 with that crowding), and nothing in 14. With O₂ or O₃ as the only co-reactant, all 12 processes of Co, Cu, Ni and W really gave oxides, but it gave the metal in 7. It was off by a mean 122 K (23% of the absolute temperature; +89 K with its sign) in 11 lowest reported temperatures of growth, most of all on the nitrides, against 79 K for guessing their median. In 11 temperatures of decomposition, many only bounds and none on Cu or Ni, it was off by 264 K (51%; +264 K), or 135 K (26%; +84 K) with graphite, against 66 K. Those figures count as 650 °C the 2 that didn't grow below that, and the 7 that didn't decompose (1 with graphite)."], "members": [{"member": "Mo((CH3)3CN)2(N(CH3)2)2", "note": "None up to 923 K in rev-vdW-DF2, r²SCAN+rVV10, optB88-vdW and RPBE. The precursor's carbon has no sink in the model's main runs, so any that stays shuts the face, and limits the growth by assumption. A lack of deposition by the precursor alone, or a window's upper end, is therefore no sign that it's stable. In the other limit, if its carbon can also become graphite with no barrier, which may be too easy, the precursor alone first goes on depositing at 225 °C in rev-vdW-DF2. Only bare C atoms and chains become graphite, so any other fragments can jam the face, and delay that by over 100 K."}, {"member": "Mo(N(CH3)2)4", "note": "None up to 923 K in rev-vdW-DF2, r²SCAN+rVV10, optB88-vdW and RPBE. The precursor's carbon has no sink in the model's main runs, so any that stays shuts the face, and limits the growth by assumption. A lack of deposition by the precursor alone, or a window's upper end, is therefore no sign that it's stable. In the other limit, if its carbon can also become graphite with no barrier, which may be too easy, the precursor alone first goes on depositing at 225 °C in rev-vdW-DF2. Only bare C atoms and chains become graphite, so any other fragments can jam the face, and delay that by over 100 K."}, {"member": "MoCl4", "note": "None up to 923 K in rev-vdW-DF2, r²SCAN+rVV10, optB88-vdW and RPBE. The cycles already deposit from 498 K in rev-vdW-DF2 (solid C), 523 K in r²SCAN+rVV10 (solid C), 473 K in optB88-vdW (solid C) and 523 K in RPBE (solid C), and only the favouring of that solid keeps this from counting. How much of it would form wasn't calculated. MoCl3 leaves as fast as its vapour pressure in the model allows at 350 to 425 °C in rev-vdW-DF2; 350 to 425 °C in r²SCAN+rVV10. That rate is an upper bound, and the pressure can be several powers of ten off, so any etching, onset or end of growth there is unsure. At 300 to 350 °C in RPBE the cycles don't settle, but swing, and their mean is given. Such swings need the model's uniform layer, and may not be real."}, {"member": "MoCl5", "note": "None up to 923 K in rev-vdW-DF2, r²SCAN+rVV10, optB88-vdW and RPBE. The cycles already deposit from 698 K in r²SCAN+rVV10 (solid C) and 623 K in optB88-vdW (solid C), and only the favouring of that solid keeps this from counting. How much of it would form wasn't calculated. Up to 400 °C the film is etched as MoCl4 in only some functionals (375 °C in RPBE), so that may be their error."}, {"member": "MoF6", "note": "None up to 923 K in rev-vdW-DF2, r²SCAN+rVV10, optB88-vdW and RPBE. The cycles already deposit from 548 K in RPBE (solid C), and only the favouring of that solid keeps this from counting. How much of it would form wasn't calculated. AlF or AlF3 or MoF5 leaves as fast as its vapour pressure in the model allows at 350 to 400 °C in rev-vdW-DF2; 50 and 425 to 625 °C in r²SCAN+rVV10; 400 to 525 °C in optB88-vdW. That rate is an upper bound, and the pressure can be several powers of ten off, so any etching, onset or end of growth there is unsure. At 375 °C in optB88-vdW the cycles don't settle, but swing, and their mean is given. Such swings need the model's uniform layer, and may not be real. Near or below the simulated amounts of F*, DFT's layers rebuild the face or react, so their saturation is unsure, and a real face may go on reacting."}, {"member": "MoO2(acac)2", "note": "None up to 923 K in rev-vdW-DF2, r²SCAN+rVV10, optB88-vdW and RPBE. As the precursor lands, a ligand already lets go of much of its hold on the metal, so its binding includes that, and its first barriers aren't those of the whole molecule. Whether a search finds such a form is partly chance, and can make similar precursors' binding differ by over 2 eV. The precursor's carbon has no sink in the model's main runs, so any that stays shuts the face, and limits the growth by assumption. A lack of deposition by the precursor alone, or a window's upper end, is therefore no sign that it's stable. In the other limit, if its carbon can also become graphite with no barrier, which may be too easy, the precursor alone first goes on depositing at 475 °C in rev-vdW-DF2. Only bare C atoms and chains become graphite, so any other fragments can jam the face, and delay that by over 100 K."}, {"member": "MoO2Br2", "note": "None up to 923 K in rev-vdW-DF2, r²SCAN+rVV10 and optB88-vdW. The cycles already deposit from 673 K in RPBE (solid Al2O3), and only the favouring of that solid keeps this from counting. How much of it would form wasn't calculated. MoO2Br or MoO3 leaves as fast as its vapour pressure in the model allows at 475 and 625 to 650 °C in rev-vdW-DF2; 500 to 600 °C in r²SCAN+rVV10; 500 to 575 °C in optB88-vdW. That rate is an upper bound, and the pressure can be several powers of ten off, so any etching, onset or end of growth there is unsure. At 400 °C in RPBE the cycles don't settle, but swing, and their mean is given. Such swings need the model's uniform layer, and may not be real. In rev-vdW-DF2 at 50 to 650 °C the cycles leave over 1.5 units of adsorbed oxide on each nm². Its crowding is from DFT's layers, which from 5 or 6 units a nm² are two storeys of linked oxide, so a real face may go on oxidising. Those curves are unsure among O*, and any oxyhalides keep their footprints. ", "RPBE": 873.0}, {"member": "MoO2Cl2", "note": "None up to 923 K in rev-vdW-DF2, r²SCAN+rVV10 and optB88-vdW. The cycles already deposit from 898 K in rev-vdW-DF2 (solid Al2O3), 898 K in optB88-vdW (solid Al2O3) and 673 K in RPBE (solid Al2O3), and only the favouring of that solid keeps this from counting. How much of it would form wasn't calculated. MoO2Cl leaves as fast as its vapour pressure in the model allows at 450 °C in rev-vdW-DF2; 500 to 575 °C in r²SCAN+rVV10; 475 to 550 °C in optB88-vdW. That rate is an upper bound, and the pressure can be several powers of ten off, so any etching, onset or end of growth there is unsure. At 375 to 400 °C in RPBE the cycles don't settle, but swing, and their mean is given. Such swings need the model's uniform layer, and may not be real. In rev-vdW-DF2 at 50 to 625 °C the cycles leave over 1.5 units of adsorbed oxide on each nm². Its crowding is from DFT's layers, which from 5 or 6 units a nm² are two storeys of linked oxide, so a real face may go on oxidising. Those curves are unsure among O*, and any oxyhalides keep their footprints. ", "RPBE": 823.0}, {"member": "MoO2I2", "note": "None up to 923 K in rev-vdW-DF2, r²SCAN+rVV10, optB88-vdW and RPBE. The cycles already deposit from 748 K in RPBE (solid Al2O3), and only the favouring of that solid keeps this from counting. How much of it would form wasn't calculated. MoO2I or MoO3 leaves as fast as its vapour pressure in the model allows at 500 to 550 and 625 to 650 °C in rev-vdW-DF2; 600 °C in r²SCAN+rVV10; 525 to 650 °C in optB88-vdW. That rate is an upper bound, and the pressure can be several powers of ten off, so any etching, onset or end of growth there is unsure. In rev-vdW-DF2 MoO2I2's dose is over 10,000 times its vapour pressure at 50 to 75 °C, so it would probably just condense there. The model doesn't let it, so any growth there may be false. In rev-vdW-DF2 at 125 to 650 °C the cycles leave over 1.5 units of adsorbed oxide on each nm². Its crowding is from DFT's layers, which from 5 or 6 units a nm² are two storeys of linked oxide, so a real face may go on oxidising. Those curves are unsure among O*, and any oxyhalides keep their footprints. "}, {"member": "MoOCl4", "note": "None up to 923 K in rev-vdW-DF2, r²SCAN+rVV10, optB88-vdW and RPBE. The cycles already deposit from 473 K in rev-vdW-DF2 (solid C), 498 K in r²SCAN+rVV10 (solid C), 473 K in optB88-vdW (solid C) and 423 K in RPBE (solid C), and only the favouring of that solid keeps this from counting. How much of it would form wasn't calculated. At 200 and 300 °C in rev-vdW-DF2; 225 to 275 and 325 °C in r²SCAN+rVV10; 200 °C in optB88-vdW; 125 to 150 and 200 to 275 °C in RPBE the cycles don't settle, but swing, and their mean is given. Such swings need the model's uniform layer, and may not be real. In rev-vdW-DF2 at 50 to 125 °C the cycles leave over 1.5 units of adsorbed oxide on each nm². Its crowding is from DFT's layers, which from 5 or 6 units a nm² are two storeys of linked oxide, so a real face may go on oxidising. Those curves are unsure among O*, and any oxyhalides keep their footprints. "}]}, {"quantity": "the lowest temperature at which the precursor by itself goes on depositing its metal, or a carbide, nitride, oxide or phosphide of it, in K", "methods_and_checks": ["Our own mean-field simulations of thermal ALD on one face of the film, every 25 °C from 50 to 650 °C, with rate constants from plane-wave DFT: rev-vdW-DF2's structures and vibrations, and each functional's single points. Doses are 10 Pa of the precursor for 2 s and 100 Pa of each co-reactant for 10 s. optB88-vdW is close kin to rev-vdW-DF2, and RPBE has no dispersion, which can give a molecule a false barrier to landing. The model has only the film's own surface and buries free carbon only where a quantity says so, so it can miss the decomposition that ends a real window. It assumes that by-products never return, so that an uphill cycle can run, that a dose of Si or B limits itself, and that just one layer of a compound film can react in a cycle, and mixes freely. It also assumes that H and a co-reactant's own species don't crowd the precursor's, though in DFT's layers they do. Many windows rest on that, so a note gives rev-vdW-DF2's value with shared crowding where it differs. Each cycle has its own list of steps, whose choice can change a carbon-bearing precursor's growth hundreds of times, and decide whether there is any. A full layer can jam, since a step's products need their whole size in it, which can give a false lack of growth. Growth can be very sensitive to those sizes: making one residue 7% smaller cut one cycle's a hundredfold, and giving fragments that differ only in H their own sizes, in place of one, moved some onsets by over 200 K, in several functionals alike. Growth counts as the film's where it's near its composition, the precursor doesn't go on depositing with its residues, and no one foreign solid stays favoured, with over one atom a nm² of its foreign elements on the face, through all the doses (in unlimited growth, the precursor's) of the last cycle, or of most of the last ones where they swing. One usually is after some dose, so a real film may be impure. Growth doesn't count as self-limited where a longer dose of the precursor, or of a co-reactant with Al or Zn, was found to raise the deposit steeply, to several layers. All four functionals put every checked deposition from a halide, a carbonyl or RuO4 too far uphill, by about half of its enthalpy's mean size, so a lack of growth, or etching, may be false even where they agree. This model missed our pass mark against published processes (70% of each outcome right, and temperatures within 50 K, better than guessing their median and 75% in order). So did an earlier version, whose cases guided its changes. It ran at its own doses, on flat faces, and is fitted to no case, but wasn't built blind to any. Growth counted, self-limited or not, at any temperature that the paper tried, unless one foreign solid stayed favoured. The figures are rev-vdW-DF2's. Its new cases are too few for a pass. Of 6 processes that grew the metal, it grew it in 3, but all of those are just old cases with one more dose. In 6 that grew an oxide or a nitride, it grew no metal, but nothing else either. For 7 precursors, its temperatures of decomposition were a mean 219 K from the published ones (42% of the absolute temperature; +162 K with its sign), or 120 K (23%; +40 K) if their carbon can become graphite, against 85 K for guessing their median. Many of the published ones are only upper bounds, and one is disputed. On the old cases, which are no test of the changes, it grew the metal in 19 of the 24 that did (RPBE in 4, and rev-vdW-DF2 in 2 if every adsorbate crowds every other), and wrongly in 3 of the 11 that didn't. It was off by 78 K (16%; +58 K) in 18 lowest reported temperatures of growth, against 47 K for guessing, and by 267 K (50%; +255 K) in 8 of decomposition, or 126 K (24%; +37 K) with graphite, against 86 K. Temperatures outside 50 to 650 °C count as those ends, and without graphite 9 of the 15 precursors didn't decompose below 650 °C. Most of the processes that grew the metal burn the ligands of Ru, Rh or Ir, and none confirms the model's growth from a chloride, or of a silicide or an aluminide. The model also missed our pass mark on published processes for Co, Cu, Ni, Pt, W and four nitrides, with no silicide or aluminide among them. They were listed beforehand, but the model was then changed after runs on closely related cycles, and a few weren't calculated. In rev-vdW-DF2 it grew the metal in 13 of 15 that did (7 if every adsorbate crowds every other, and 4 in RPBE), though two of those were only a Cu precursor's own decomposition. The count stayed at 13 until more of nitrogen's steps were added, which made it 14, but that came after these results had been seen, so the gain is no test. It grew the metal in just 2 of 12 more that had been set aside as poorer tests. It grew a conducting nitride in 2 of 10 that did, and only from 450 °C. Of 28 that gave an oxide, another nitride or nothing, it wrongly grew the conductor in 11 (4 with that crowding), and nothing in 14. With O₂ or O₃ as the only co-reactant, all 12 processes of Co, Cu, Ni and W really gave oxides, but it gave the metal in 7. It was off by a mean 122 K (23% of the absolute temperature; +89 K with its sign) in 11 lowest reported temperatures of growth, most of all on the nitrides, against 79 K for guessing their median. In 11 temperatures of decomposition, many only bounds and none on Cu or Ni, it was off by 264 K (51%; +264 K), or 135 K (26%; +84 K) with graphite, against 66 K. Those figures count as 650 °C the 2 that didn't grow below that, and the 7 that didn't decompose (1 with graphite)."], "members": [{"member": "Mo((CH3)3CN)2(N(CH3)2)2", "note": "No temperature can be given in rev-vdW-DF2, r²SCAN+rVV10, optB88-vdW and RPBE. With shared crowding, 498 K. The precursor's carbon has no sink in the model's main runs, so any that stays shuts the face, and limits the growth by assumption. A lack of deposition by the precursor alone, or a window's upper end, is therefore no sign that it's stable. In the other limit, if its carbon can also become graphite with no barrier, which may be too easy, the precursor alone first goes on depositing at 225 °C in rev-vdW-DF2. Only bare C atoms and chains become graphite, so any other fragments can jam the face, and delay that by over 100 K."}, {"member": "Mo(N(CH3)2)4", "note": "No temperature can be given in rev-vdW-DF2, r²SCAN+rVV10, optB88-vdW and RPBE. With shared crowding, 448 K. The precursor's carbon has no sink in the model's main runs, so any that stays shuts the face, and limits the growth by assumption. A lack of deposition by the precursor alone, or a window's upper end, is therefore no sign that it's stable. In the other limit, if its carbon can also become graphite with no barrier, which may be too easy, the precursor alone first goes on depositing at 225 °C in rev-vdW-DF2. Only bare C atoms and chains become graphite, so any other fragments can jam the face, and delay that by over 100 K."}, {"member": "MoCl4", "note": "None up to 923 K in rev-vdW-DF2, r²SCAN+rVV10, optB88-vdW and RPBE."}, {"member": "MoCl5", "note": "None up to 923 K in rev-vdW-DF2, r²SCAN+rVV10, optB88-vdW and RPBE."}, {"member": "MoF6", "note": "None up to 923 K in rev-vdW-DF2, r²SCAN+rVV10, optB88-vdW and RPBE. Near or below the simulated amounts of F*, DFT's layers rebuild the face or react, so their saturation is unsure, and a real face may go on reacting."}, {"member": "MoO2(acac)2", "note": "No temperature can be given in rev-vdW-DF2, r²SCAN+rVV10, optB88-vdW and RPBE. As the precursor lands, a ligand already lets go of much of its hold on the metal, so its binding includes that, and its first barriers aren't those of the whole molecule. Whether a search finds such a form is partly chance, and can make similar precursors' binding differ by over 2 eV. The precursor's carbon has no sink in the model's main runs, so any that stays shuts the face, and limits the growth by assumption. A lack of deposition by the precursor alone, or a window's upper end, is therefore no sign that it's stable. In the other limit, if its carbon can also become graphite with no barrier, which may be too easy, the precursor alone first goes on depositing at 475 °C in rev-vdW-DF2. Only bare C atoms and chains become graphite, so any other fragments can jam the face, and delay that by over 100 K."}, {"member": "MoO2Br2", "note": "None up to 923 K in RPBE. MoO2Br leaves as fast as its vapour pressure in the model allows at 525 to 550 °C in r²SCAN+rVV10; 500 to 525 °C in optB88-vdW. That rate is an upper bound, and the pressure can be several powers of ten off, so any etching, onset or end of growth there is unsure. In rev-vdW-DF2 at 50 to 650 °C the cycles leave over 1.5 units of adsorbed oxide on each nm². Its crowding is from DFT's layers, which from 5 or 6 units a nm² are two storeys of linked oxide, so a real face may go on oxidising. Those curves are unsure among O*, and any oxyhalides keep their footprints. ", "rev-vdW-DF2": 748.0, "r²SCAN+rVV10": 898.0, "optB88-vdW": 773.0}, {"member": "MoO2Cl2", "note": "None up to 923 K in rev-vdW-DF2, r²SCAN+rVV10, optB88-vdW and RPBE. MoO2Cl leaves as fast as its vapour pressure in the model allows at 500 °C in r²SCAN+rVV10. That rate is an upper bound, and the pressure can be several powers of ten off, so any etching, onset or end of growth there is unsure. In rev-vdW-DF2 at 50 to 625 °C the cycles leave over 1.5 units of adsorbed oxide on each nm². Its crowding is from DFT's layers, which from 5 or 6 units a nm² are two storeys of linked oxide, so a real face may go on oxidising. Those curves are unsure among O*, and any oxyhalides keep their footprints. "}, {"member": "MoO2I2", "note": "None up to 923 K in RPBE. MoO2I or MoO3 leaves as fast as its vapour pressure in the model allows at 550 and 650 °C in rev-vdW-DF2; 550 to 650 °C in optB88-vdW. That rate is an upper bound, and the pressure can be several powers of ten off, so any etching, onset or end of growth there is unsure. In rev-vdW-DF2 MoO2I2's dose is over 10,000 times its vapour pressure at 50 to 75 °C, so it would probably just condense there. The model doesn't let it, so any growth there may be false. In rev-vdW-DF2 at 125 to 650 °C the cycles leave over 1.5 units of adsorbed oxide on each nm². Its crowding is from DFT's layers, which from 5 or 6 units a nm² are two storeys of linked oxide, so a real face may go on oxidising. Those curves are unsure among O*, and any oxyhalides keep their footprints. ", "rev-vdW-DF2": 523.0, "r²SCAN+rVV10": 573.0, "optB88-vdW": 498.0}, {"member": "MoOCl4", "note": "None up to 923 K in rev-vdW-DF2, r²SCAN+rVV10, optB88-vdW and RPBE. In rev-vdW-DF2 at 50 to 125 °C the cycles leave over 1.5 units of adsorbed oxide on each nm². Its crowding is from DFT's layers, which from 5 or 6 units a nm² are two storeys of linked oxide, so a real face may go on oxidising. Those curves are unsure among O*, and any oxyhalides keep their footprints. "}], "agreement": {"margin": 25.0, "all methods": {"on_each_member's_sign": {"agree": 2, "disagree": 0}, "on_each_pair's_order": {"agree": 1, "disagree": 0}}, "r²SCAN+rVV10 against rev-vdW-DF2": {"on_each_member's_sign": {"agree": 2, "disagree": 0}, "on_each_pair's_order": {"agree": 1, "disagree": 0}, "mean_difference": 100.0, "mean_absolute_difference_as_percent_of_the_mean_size": 15.7, "mean_absolute_difference_in_changes_between_members_as_percent_of_their_mean_size": 44.4}, "optB88-vdW against rev-vdW-DF2": {"on_each_member's_sign": {"agree": 2, "disagree": 0}, "on_each_pair's_order": {"agree": 1, "disagree": 0}, "mean_difference": 0.0, "mean_absolute_difference_as_percent_of_the_mean_size": 3.9, "mean_absolute_difference_in_changes_between_members_as_percent_of_their_mean_size": 22.2}}}, {"quantity": "the lowest temperature at which one dose of the precursor by itself leaves a C atom a nm² in broken ligands, in K", "methods_and_checks": ["Our own mean-field simulations of thermal ALD on one face of the film, every 25 °C from 50 to 650 °C, with rate constants from plane-wave DFT: rev-vdW-DF2's structures and vibrations, and each functional's single points. Doses are 10 Pa of the precursor for 2 s and 100 Pa of each co-reactant for 10 s. optB88-vdW is close kin to rev-vdW-DF2, and RPBE has no dispersion, which can give a molecule a false barrier to landing. The model has only the film's own surface and buries free carbon only where a quantity says so, so it can miss the decomposition that ends a real window. It assumes that by-products never return, so that an uphill cycle can run, that a dose of Si or B limits itself, and that just one layer of a compound film can react in a cycle, and mixes freely. It also assumes that H and a co-reactant's own species don't crowd the precursor's, though in DFT's layers they do. Many windows rest on that, so a note gives rev-vdW-DF2's value with shared crowding where it differs. Each cycle has its own list of steps, whose choice can change a carbon-bearing precursor's growth hundreds of times, and decide whether there is any. A full layer can jam, since a step's products need their whole size in it, which can give a false lack of growth. Growth can be very sensitive to those sizes: making one residue 7% smaller cut one cycle's a hundredfold, and giving fragments that differ only in H their own sizes, in place of one, moved some onsets by over 200 K, in several functionals alike. Growth counts as the film's where it's near its composition, the precursor doesn't go on depositing with its residues, and no one foreign solid stays favoured, with over one atom a nm² of its foreign elements on the face, through all the doses (in unlimited growth, the precursor's) of the last cycle, or of most of the last ones where they swing. One usually is after some dose, so a real film may be impure. Growth doesn't count as self-limited where a longer dose of the precursor, or of a co-reactant with Al or Zn, was found to raise the deposit steeply, to several layers. All four functionals put every checked deposition from a halide, a carbonyl or RuO4 too far uphill, by about half of its enthalpy's mean size, so a lack of growth, or etching, may be false even where they agree. This model missed our pass mark against published processes (70% of each outcome right, and temperatures within 50 K, better than guessing their median and 75% in order). So did an earlier version, whose cases guided its changes. It ran at its own doses, on flat faces, and is fitted to no case, but wasn't built blind to any. Growth counted, self-limited or not, at any temperature that the paper tried, unless one foreign solid stayed favoured. The figures are rev-vdW-DF2's. Its new cases are too few for a pass. Of 6 processes that grew the metal, it grew it in 3, but all of those are just old cases with one more dose. In 6 that grew an oxide or a nitride, it grew no metal, but nothing else either. For 7 precursors, its temperatures of decomposition were a mean 219 K from the published ones (42% of the absolute temperature; +162 K with its sign), or 120 K (23%; +40 K) if their carbon can become graphite, against 85 K for guessing their median. Many of the published ones are only upper bounds, and one is disputed. On the old cases, which are no test of the changes, it grew the metal in 19 of the 24 that did (RPBE in 4, and rev-vdW-DF2 in 2 if every adsorbate crowds every other), and wrongly in 3 of the 11 that didn't. It was off by 78 K (16%; +58 K) in 18 lowest reported temperatures of growth, against 47 K for guessing, and by 267 K (50%; +255 K) in 8 of decomposition, or 126 K (24%; +37 K) with graphite, against 86 K. Temperatures outside 50 to 650 °C count as those ends, and without graphite 9 of the 15 precursors didn't decompose below 650 °C. Most of the processes that grew the metal burn the ligands of Ru, Rh or Ir, and none confirms the model's growth from a chloride, or of a silicide or an aluminide. The model also missed our pass mark on published processes for Co, Cu, Ni, Pt, W and four nitrides, with no silicide or aluminide among them. They were listed beforehand, but the model was then changed after runs on closely related cycles, and a few weren't calculated. In rev-vdW-DF2 it grew the metal in 13 of 15 that did (7 if every adsorbate crowds every other, and 4 in RPBE), though two of those were only a Cu precursor's own decomposition. The count stayed at 13 until more of nitrogen's steps were added, which made it 14, but that came after these results had been seen, so the gain is no test. It grew the metal in just 2 of 12 more that had been set aside as poorer tests. It grew a conducting nitride in 2 of 10 that did, and only from 450 °C. Of 28 that gave an oxide, another nitride or nothing, it wrongly grew the conductor in 11 (4 with that crowding), and nothing in 14. With O₂ or O₃ as the only co-reactant, all 12 processes of Co, Cu, Ni and W really gave oxides, but it gave the metal in 7. It was off by a mean 122 K (23% of the absolute temperature; +89 K with its sign) in 11 lowest reported temperatures of growth, most of all on the nitrides, against 79 K for guessing their median. In 11 temperatures of decomposition, many only bounds and none on Cu or Ni, it was off by 264 K (51%; +264 K), or 135 K (26%; +84 K) with graphite, against 66 K. Those figures count as 650 °C the 2 that didn't grow below that, and the 7 that didn't decompose (1 with graphite)."], "members": [{"member": "Mo((CH3)3CN)2(N(CH3)2)2", "note": "None up to 923 K in RPBE. Perhaps lower in rev-vdW-DF2, r²SCAN+rVV10 and optB88-vdW. The precursor's carbon has no sink in the model's main runs, so any that stays shuts the face, and limits the growth by assumption. A lack of deposition by the precursor alone, or a window's upper end, is therefore no sign that it's stable. In the other limit, if its carbon can also become graphite with no barrier, which may be too easy, the precursor alone first goes on depositing at 225 °C in rev-vdW-DF2. Only bare C atoms and chains become graphite, so any other fragments can jam the face, and delay that by over 100 K.", "rev-vdW-DF2": 323.0, "r²SCAN+rVV10": 323.0, "optB88-vdW": 323.0}, {"member": "Mo(N(CH3)2)4", "note": "Perhaps lower in rev-vdW-DF2, r²SCAN+rVV10, optB88-vdW and RPBE. The precursor's carbon has no sink in the model's main runs, so any that stays shuts the face, and limits the growth by assumption. A lack of deposition by the precursor alone, or a window's upper end, is therefore no sign that it's stable. In the other limit, if its carbon can also become graphite with no barrier, which may be too easy, the precursor alone first goes on depositing at 225 °C in rev-vdW-DF2. Only bare C atoms and chains become graphite, so any other fragments can jam the face, and delay that by over 100 K.", "rev-vdW-DF2": 323.0, "r²SCAN+rVV10": 323.0, "optB88-vdW": 323.0, "RPBE": 323.0}, {"member": "MoO2(acac)2", "note": "Perhaps lower in rev-vdW-DF2, r²SCAN+rVV10, optB88-vdW and RPBE. As the precursor lands, a ligand already lets go of much of its hold on the metal, so its binding includes that, and its first barriers aren't those of the whole molecule. Whether a search finds such a form is partly chance, and can make similar precursors' binding differ by over 2 eV. The precursor's carbon has no sink in the model's main runs, so any that stays shuts the face, and limits the growth by assumption. A lack of deposition by the precursor alone, or a window's upper end, is therefore no sign that it's stable. In the other limit, if its carbon can also become graphite with no barrier, which may be too easy, the precursor alone first goes on depositing at 475 °C in rev-vdW-DF2. Only bare C atoms and chains become graphite, so any other fragments can jam the face, and delay that by over 100 K.", "rev-vdW-DF2": 323.0, "r²SCAN+rVV10": 323.0, "optB88-vdW": 323.0, "RPBE": 323.0}], "agreement": {"margin": 25.0, "all methods but RPBE": {"on_each_member's_sign": {"agree": 3, "disagree": 0}, "on_each_pair's_order": {"agree": 0, "disagree": 0, "too_close_to_tell": 3}}, "all methods": {"on_each_member's_sign": {"agree": 3, "disagree": 0}, "on_each_pair's_order": {"agree": 0, "disagree": 0, "too_close_to_tell": 3}}, "r²SCAN+rVV10 against rev-vdW-DF2": {"on_each_member's_sign": {"agree": 3, "disagree": 0}, "on_each_pair's_order": {"agree": 0, "disagree": 0, "too_close_to_tell": 3}, "mean_difference": 0.0, "mean_absolute_difference_as_percent_of_the_mean_size": 0.0, "mean_absolute_difference_in_changes_between_members_as_percent_of_their_mean_size": null}, "optB88-vdW against rev-vdW-DF2": {"on_each_member's_sign": {"agree": 3, "disagree": 0}, "on_each_pair's_order": {"agree": 0, "disagree": 0, "too_close_to_tell": 3}, "mean_difference": 0.0, "mean_absolute_difference_as_percent_of_the_mean_size": 0.0, "mean_absolute_difference_in_changes_between_members_as_percent_of_their_mean_size": null}, "RPBE against rev-vdW-DF2": {"on_each_member's_sign": {"agree": 2, "disagree": 0}, "on_each_pair's_order": {"agree": 0, "disagree": 0, "too_close_to_tell": 1}, "mean_difference": 0.0, "mean_absolute_difference_as_percent_of_the_mean_size": 0.0, "mean_absolute_difference_in_changes_between_members_as_percent_of_their_mean_size": null}}}, {"quantity": "the lowest temperature at which the precursor by itself goes on depositing if its carbon can also become graphite with no barrier, in K", "methods_and_checks": ["Our own mean-field simulations of thermal ALD on one face of the film, every 25 °C from 50 to 650 °C, with rate constants from plane-wave DFT: rev-vdW-DF2's structures and vibrations, and each functional's single points. Doses are 10 Pa of the precursor for 2 s and 100 Pa of each co-reactant for 10 s. optB88-vdW is close kin to rev-vdW-DF2, and RPBE has no dispersion, which can give a molecule a false barrier to landing. The model has only the film's own surface and buries free carbon only where a quantity says so, so it can miss the decomposition that ends a real window. It assumes that by-products never return, so that an uphill cycle can run, that a dose of Si or B limits itself, and that just one layer of a compound film can react in a cycle, and mixes freely. It also assumes that H and a co-reactant's own species don't crowd the precursor's, though in DFT's layers they do. Many windows rest on that, so a note gives rev-vdW-DF2's value with shared crowding where it differs. Each cycle has its own list of steps, whose choice can change a carbon-bearing precursor's growth hundreds of times, and decide whether there is any. A full layer can jam, since a step's products need their whole size in it, which can give a false lack of growth. Growth can be very sensitive to those sizes: making one residue 7% smaller cut one cycle's a hundredfold, and giving fragments that differ only in H their own sizes, in place of one, moved some onsets by over 200 K, in several functionals alike. Growth counts as the film's where it's near its composition, the precursor doesn't go on depositing with its residues, and no one foreign solid stays favoured, with over one atom a nm² of its foreign elements on the face, through all the doses (in unlimited growth, the precursor's) of the last cycle, or of most of the last ones where they swing. One usually is after some dose, so a real film may be impure. Growth doesn't count as self-limited where a longer dose of the precursor, or of a co-reactant with Al or Zn, was found to raise the deposit steeply, to several layers. All four functionals put every checked deposition from a halide, a carbonyl or RuO4 too far uphill, by about half of its enthalpy's mean size, so a lack of growth, or etching, may be false even where they agree. This model missed our pass mark against published processes (70% of each outcome right, and temperatures within 50 K, better than guessing their median and 75% in order). So did an earlier version, whose cases guided its changes. It ran at its own doses, on flat faces, and is fitted to no case, but wasn't built blind to any. Growth counted, self-limited or not, at any temperature that the paper tried, unless one foreign solid stayed favoured. The figures are rev-vdW-DF2's. Its new cases are too few for a pass. Of 6 processes that grew the metal, it grew it in 3, but all of those are just old cases with one more dose. In 6 that grew an oxide or a nitride, it grew no metal, but nothing else either. For 7 precursors, its temperatures of decomposition were a mean 219 K from the published ones (42% of the absolute temperature; +162 K with its sign), or 120 K (23%; +40 K) if their carbon can become graphite, against 85 K for guessing their median. Many of the published ones are only upper bounds, and one is disputed. On the old cases, which are no test of the changes, it grew the metal in 19 of the 24 that did (RPBE in 4, and rev-vdW-DF2 in 2 if every adsorbate crowds every other), and wrongly in 3 of the 11 that didn't. It was off by 78 K (16%; +58 K) in 18 lowest reported temperatures of growth, against 47 K for guessing, and by 267 K (50%; +255 K) in 8 of decomposition, or 126 K (24%; +37 K) with graphite, against 86 K. Temperatures outside 50 to 650 °C count as those ends, and without graphite 9 of the 15 precursors didn't decompose below 650 °C. Most of the processes that grew the metal burn the ligands of Ru, Rh or Ir, and none confirms the model's growth from a chloride, or of a silicide or an aluminide. The model also missed our pass mark on published processes for Co, Cu, Ni, Pt, W and four nitrides, with no silicide or aluminide among them. They were listed beforehand, but the model was then changed after runs on closely related cycles, and a few weren't calculated. In rev-vdW-DF2 it grew the metal in 13 of 15 that did (7 if every adsorbate crowds every other, and 4 in RPBE), though two of those were only a Cu precursor's own decomposition. The count stayed at 13 until more of nitrogen's steps were added, which made it 14, but that came after these results had been seen, so the gain is no test. It grew the metal in just 2 of 12 more that had been set aside as poorer tests. It grew a conducting nitride in 2 of 10 that did, and only from 450 °C. Of 28 that gave an oxide, another nitride or nothing, it wrongly grew the conductor in 11 (4 with that crowding), and nothing in 14. With O₂ or O₃ as the only co-reactant, all 12 processes of Co, Cu, Ni and W really gave oxides, but it gave the metal in 7. It was off by a mean 122 K (23% of the absolute temperature; +89 K with its sign) in 11 lowest reported temperatures of growth, most of all on the nitrides, against 79 K for guessing their median. In 11 temperatures of decomposition, many only bounds and none on Cu or Ni, it was off by 264 K (51%; +264 K), or 135 K (26%; +84 K) with graphite, against 66 K. Those figures count as 650 °C the 2 that didn't grow below that, and the 7 that didn't decompose (1 with graphite)."], "members": [{"member": "Mo((CH3)3CN)2(N(CH3)2)2", "note": "No temperature can be given in RPBE. The precursor's carbon has no sink in the model's main runs, so any that stays shuts the face, and limits the growth by assumption. A lack of deposition by the precursor alone, or a window's upper end, is therefore no sign that it's stable. In the other limit, if its carbon can also become graphite with no barrier, which may be too easy, the precursor alone first goes on depositing at 225 °C in rev-vdW-DF2. Only bare C atoms and chains become graphite, so any other fragments can jam the face, and delay that by over 100 K.", "rev-vdW-DF2": 498.0, "r²SCAN+rVV10": 523.0, "optB88-vdW": 523.0}, {"member": "Mo(N(CH3)2)4", "note": "No temperature can be given in RPBE. Perhaps lower in optB88-vdW. With shared crowding, 323 K. The precursor's carbon has no sink in the model's main runs, so any that stays shuts the face, and limits the growth by assumption. A lack of deposition by the precursor alone, or a window's upper end, is therefore no sign that it's stable. In the other limit, if its carbon can also become graphite with no barrier, which may be too easy, the precursor alone first goes on depositing at 225 °C in rev-vdW-DF2. Only bare C atoms and chains become graphite, so any other fragments can jam the face, and delay that by over 100 K.", "rev-vdW-DF2": 498.0, "r²SCAN+rVV10": 523.0, "optB88-vdW": 323.0}, {"member": "MoO2(acac)2", "note": "As the precursor lands, a ligand already lets go of much of its hold on the metal, so its binding includes that, and its first barriers aren't those of the whole molecule. Whether a search finds such a form is partly chance, and can make similar precursors' binding differ by over 2 eV. The precursor's carbon has no sink in the model's main runs, so any that stays shuts the face, and limits the growth by assumption. A lack of deposition by the precursor alone, or a window's upper end, is therefore no sign that it's stable. In the other limit, if its carbon can also become graphite with no barrier, which may be too easy, the precursor alone first goes on depositing at 475 °C in rev-vdW-DF2. Only bare C atoms and chains become graphite, so any other fragments can jam the face, and delay that by over 100 K.", "rev-vdW-DF2": 748.0, "r²SCAN+rVV10": 773.0, "optB88-vdW": 548.0, "RPBE": 623.0}], "agreement": {"margin": 25.0, "all methods but RPBE": {"on_each_member's_sign": {"agree": 3, "disagree": 0}, "on_each_pair's_order": {"agree": 1, "disagree": 0, "too_close_to_tell": 2}}, "all methods": {"on_each_member's_sign": {"agree": 3, "disagree": 0}, "on_each_pair's_order": {"agree": 1, "disagree": 0, "too_close_to_tell": 2}}, "r²SCAN+rVV10 against rev-vdW-DF2": {"on_each_member's_sign": {"agree": 3, "disagree": 0}, "on_each_pair's_order": {"agree": 2, "disagree": 0, "too_close_to_tell": 1}, "mean_difference": 25.0, "mean_absolute_difference_as_percent_of_the_mean_size": 4.3, "mean_absolute_difference_in_changes_between_members_as_percent_of_their_mean_size": 0.0}, "optB88-vdW against rev-vdW-DF2": {"on_each_member's_sign": {"agree": 3, "disagree": 0}, "on_each_pair's_order": {"agree": 1, "disagree": 0, "too_close_to_tell": 2}, "mean_difference": -117.0, "mean_absolute_difference_as_percent_of_the_mean_size": 22.9, "mean_absolute_difference_in_changes_between_members_as_percent_of_their_mean_size": 90.0}}}, {"quantity": "the width of the film's window of self-limited growth up to 400 °C, in K (25 for each temperature in it)", "methods_and_checks": ["Our own mean-field simulations of thermal ALD on one face of the film, every 25 °C from 50 to 650 °C, with rate constants from plane-wave DFT: rev-vdW-DF2's structures and vibrations, and each functional's single points. Doses are 10 Pa of the precursor for 2 s and 100 Pa of each co-reactant for 10 s. optB88-vdW is close kin to rev-vdW-DF2, and RPBE has no dispersion, which can give a molecule a false barrier to landing. The model has only the film's own surface and buries free carbon only where a quantity says so, so it can miss the decomposition that ends a real window. It assumes that by-products never return, so that an uphill cycle can run, that a dose of Si or B limits itself, and that just one layer of a compound film can react in a cycle, and mixes freely. It also assumes that H and a co-reactant's own species don't crowd the precursor's, though in DFT's layers they do. Many windows rest on that, so a note gives rev-vdW-DF2's value with shared crowding where it differs. Each cycle has its own list of steps, whose choice can change a carbon-bearing precursor's growth hundreds of times, and decide whether there is any. A full layer can jam, since a step's products need their whole size in it, which can give a false lack of growth. Growth can be very sensitive to those sizes: making one residue 7% smaller cut one cycle's a hundredfold, and giving fragments that differ only in H their own sizes, in place of one, moved some onsets by over 200 K, in several functionals alike. Growth counts as the film's where it's near its composition, the precursor doesn't go on depositing with its residues, and no one foreign solid stays favoured, with over one atom a nm² of its foreign elements on the face, through all the doses (in unlimited growth, the precursor's) of the last cycle, or of most of the last ones where they swing. One usually is after some dose, so a real film may be impure. Growth doesn't count as self-limited where a longer dose of the precursor, or of a co-reactant with Al or Zn, was found to raise the deposit steeply, to several layers. All four functionals put every checked deposition from a halide, a carbonyl or RuO4 too far uphill, by about half of its enthalpy's mean size, so a lack of growth, or etching, may be false even where they agree. This model missed our pass mark against published processes (70% of each outcome right, and temperatures within 50 K, better than guessing their median and 75% in order). So did an earlier version, whose cases guided its changes. It ran at its own doses, on flat faces, and is fitted to no case, but wasn't built blind to any. Growth counted, self-limited or not, at any temperature that the paper tried, unless one foreign solid stayed favoured. The figures are rev-vdW-DF2's. Its new cases are too few for a pass. Of 6 processes that grew the metal, it grew it in 3, but all of those are just old cases with one more dose. In 6 that grew an oxide or a nitride, it grew no metal, but nothing else either. For 7 precursors, its temperatures of decomposition were a mean 219 K from the published ones (42% of the absolute temperature; +162 K with its sign), or 120 K (23%; +40 K) if their carbon can become graphite, against 85 K for guessing their median. Many of the published ones are only upper bounds, and one is disputed. On the old cases, which are no test of the changes, it grew the metal in 19 of the 24 that did (RPBE in 4, and rev-vdW-DF2 in 2 if every adsorbate crowds every other), and wrongly in 3 of the 11 that didn't. It was off by 78 K (16%; +58 K) in 18 lowest reported temperatures of growth, against 47 K for guessing, and by 267 K (50%; +255 K) in 8 of decomposition, or 126 K (24%; +37 K) with graphite, against 86 K. Temperatures outside 50 to 650 °C count as those ends, and without graphite 9 of the 15 precursors didn't decompose below 650 °C. Most of the processes that grew the metal burn the ligands of Ru, Rh or Ir, and none confirms the model's growth from a chloride, or of a silicide or an aluminide. The model also missed our pass mark on published processes for Co, Cu, Ni, Pt, W and four nitrides, with no silicide or aluminide among them. They were listed beforehand, but the model was then changed after runs on closely related cycles, and a few weren't calculated. In rev-vdW-DF2 it grew the metal in 13 of 15 that did (7 if every adsorbate crowds every other, and 4 in RPBE), though two of those were only a Cu precursor's own decomposition. The count stayed at 13 until more of nitrogen's steps were added, which made it 14, but that came after these results had been seen, so the gain is no test. It grew the metal in just 2 of 12 more that had been set aside as poorer tests. It grew a conducting nitride in 2 of 10 that did, and only from 450 °C. Of 28 that gave an oxide, another nitride or nothing, it wrongly grew the conductor in 11 (4 with that crowding), and nothing in 14. With O₂ or O₃ as the only co-reactant, all 12 processes of Co, Cu, Ni and W really gave oxides, but it gave the metal in 7. It was off by a mean 122 K (23% of the absolute temperature; +89 K with its sign) in 11 lowest reported temperatures of growth, most of all on the nitrides, against 79 K for guessing their median. In 11 temperatures of decomposition, many only bounds and none on Cu or Ni, it was off by 264 K (51%; +264 K), or 135 K (26%; +84 K) with graphite, against 66 K. Those figures count as 650 °C the 2 that didn't grow below that, and the 7 that didn't decompose (1 with graphite)."], "members": [{"member": "Mo((CH3)3CN)2(N(CH3)2)2", "note": "The precursor's carbon has no sink in the model's main runs, so any that stays shuts the face, and limits the growth by assumption. A lack of deposition by the precursor alone, or a window's upper end, is therefore no sign that it's stable. In the other limit, if its carbon can also become graphite with no barrier, which may be too easy, the precursor alone first goes on depositing at 225 °C in rev-vdW-DF2. Only bare C atoms and chains become graphite, so any other fragments can jam the face, and delay that by over 100 K.", "rev-vdW-DF2": 0.0, "r²SCAN+rVV10": 0.0, "optB88-vdW": 0.0, "RPBE": 0.0}, {"member": "Mo(N(CH3)2)4", "note": "The precursor's carbon has no sink in the model's main runs, so any that stays shuts the face, and limits the growth by assumption. A lack of deposition by the precursor alone, or a window's upper end, is therefore no sign that it's stable. In the other limit, if its carbon can also become graphite with no barrier, which may be too easy, the precursor alone first goes on depositing at 225 °C in rev-vdW-DF2. Only bare C atoms and chains become graphite, so any other fragments can jam the face, and delay that by over 100 K.", "rev-vdW-DF2": 0.0, "r²SCAN+rVV10": 0.0, "optB88-vdW": 0.0, "RPBE": 0.0}, {"member": "MoCl4", "note": "MoCl3 leaves as fast as its vapour pressure in the model allows at 350 to 425 °C in rev-vdW-DF2; 350 to 425 °C in r²SCAN+rVV10. That rate is an upper bound, and the pressure can be several powers of ten off, so any etching, onset or end of growth there is unsure. At 300 to 350 °C in RPBE the cycles don't settle, but swing, and their mean is given. Such swings need the model's uniform layer, and may not be real.", "rev-vdW-DF2": 0.0, "r²SCAN+rVV10": 0.0, "optB88-vdW": 0.0, "RPBE": 0.0}, {"member": "MoCl5", "note": "Up to 400 °C the film is etched as MoCl4 in only some functionals (375 °C in RPBE), so that may be their error.", "rev-vdW-DF2": 0.0, "r²SCAN+rVV10": 0.0, "optB88-vdW": 0.0, "RPBE": 0.0}, {"member": "MoF6", "note": "AlF or AlF3 or MoF5 leaves as fast as its vapour pressure in the model allows at 350 to 400 °C in rev-vdW-DF2; 50 and 425 to 625 °C in r²SCAN+rVV10; 400 to 525 °C in optB88-vdW. That rate is an upper bound, and the pressure can be several powers of ten off, so any etching, onset or end of growth there is unsure. At 375 °C in optB88-vdW the cycles don't settle, but swing, and their mean is given. Such swings need the model's uniform layer, and may not be real. Near or below the simulated amounts of F*, DFT's layers rebuild the face or react, so their saturation is unsure, and a real face may go on reacting.", "rev-vdW-DF2": 0.0, "r²SCAN+rVV10": 0.0, "optB88-vdW": 0.0, "RPBE": 0.0}, {"member": "MoO2(acac)2", "note": "As the precursor lands, a ligand already lets go of much of its hold on the metal, so its binding includes that, and its first barriers aren't those of the whole molecule. Whether a search finds such a form is partly chance, and can make similar precursors' binding differ by over 2 eV. The precursor's carbon has no sink in the model's main runs, so any that stays shuts the face, and limits the growth by assumption. A lack of deposition by the precursor alone, or a window's upper end, is therefore no sign that it's stable. In the other limit, if its carbon can also become graphite with no barrier, which may be too easy, the precursor alone first goes on depositing at 475 °C in rev-vdW-DF2. Only bare C atoms and chains become graphite, so any other fragments can jam the face, and delay that by over 100 K.", "rev-vdW-DF2": 0.0, "r²SCAN+rVV10": 0.0, "optB88-vdW": 0.0, "RPBE": 0.0}, {"member": "MoO2Br2", "note": "MoO2Br or MoO3 leaves as fast as its vapour pressure in the model allows at 475 and 625 to 650 °C in rev-vdW-DF2; 500 to 600 °C in r²SCAN+rVV10; 500 to 575 °C in optB88-vdW. That rate is an upper bound, and the pressure can be several powers of ten off, so any etching, onset or end of growth there is unsure. At 400 °C in RPBE the cycles don't settle, but swing, and their mean is given. Such swings need the model's uniform layer, and may not be real. In rev-vdW-DF2 at 50 to 650 °C the cycles leave over 1.5 units of adsorbed oxide on each nm². Its crowding is from DFT's layers, which from 5 or 6 units a nm² are two storeys of linked oxide, so a real face may go on oxidising. Those curves are unsure among O*, and any oxyhalides keep their footprints. ", "rev-vdW-DF2": 0.0, "r²SCAN+rVV10": 0.0, "optB88-vdW": 0.0, "RPBE": 0.0}, {"member": "MoO2Cl2", "note": "MoO2Cl leaves as fast as its vapour pressure in the model allows at 450 °C in rev-vdW-DF2; 500 to 575 °C in r²SCAN+rVV10; 475 to 550 °C in optB88-vdW. That rate is an upper bound, and the pressure can be several powers of ten off, so any etching, onset or end of growth there is unsure. At 375 to 400 °C in RPBE the cycles don't settle, but swing, and their mean is given. Such swings need the model's uniform layer, and may not be real. In rev-vdW-DF2 at 50 to 625 °C the cycles leave over 1.5 units of adsorbed oxide on each nm². Its crowding is from DFT's layers, which from 5 or 6 units a nm² are two storeys of linked oxide, so a real face may go on oxidising. Those curves are unsure among O*, and any oxyhalides keep their footprints. ", "rev-vdW-DF2": 0.0, "r²SCAN+rVV10": 0.0, "optB88-vdW": 0.0, "RPBE": 0.0}, {"member": "MoO2I2", "note": "MoO2I or MoO3 leaves as fast as its vapour pressure in the model allows at 500 to 550 and 625 to 650 °C in rev-vdW-DF2; 600 °C in r²SCAN+rVV10; 525 to 650 °C in optB88-vdW. That rate is an upper bound, and the pressure can be several powers of ten off, so any etching, onset or end of growth there is unsure. In rev-vdW-DF2 MoO2I2's dose is over 10,000 times its vapour pressure at 50 to 75 °C, so it would probably just condense there. The model doesn't let it, so any growth there may be false. In rev-vdW-DF2 at 125 to 650 °C the cycles leave over 1.5 units of adsorbed oxide on each nm². Its crowding is from DFT's layers, which from 5 or 6 units a nm² are two storeys of linked oxide, so a real face may go on oxidising. Those curves are unsure among O*, and any oxyhalides keep their footprints. ", "rev-vdW-DF2": 0.0, "r²SCAN+rVV10": 0.0, "optB88-vdW": 0.0, "RPBE": 0.0}, {"member": "MoOCl4", "note": "At 200 and 300 °C in rev-vdW-DF2; 225 to 275 and 325 °C in r²SCAN+rVV10; 200 °C in optB88-vdW; 125 to 150 and 200 to 275 °C in RPBE the cycles don't settle, but swing, and their mean is given. Such swings need the model's uniform layer, and may not be real. In rev-vdW-DF2 at 50 to 125 °C the cycles leave over 1.5 units of adsorbed oxide on each nm². Its crowding is from DFT's layers, which from 5 or 6 units a nm² are two storeys of linked oxide, so a real face may go on oxidising. Those curves are unsure among O*, and any oxyhalides keep their footprints. ", "rev-vdW-DF2": 0.0, "r²SCAN+rVV10": 0.0, "optB88-vdW": 0.0, "RPBE": 0.0}], "agreement": {"margin": 25.0, "all methods but RPBE": {"on_each_member's_sign": {"agree": 0, "disagree": 0, "too_close_to_tell": 10}, "on_each_pair's_order": {"agree": 0, "disagree": 0, "too_close_to_tell": 45}}, "all methods": {"on_each_member's_sign": {"agree": 0, "disagree": 0, "too_close_to_tell": 10}, "on_each_pair's_order": {"agree": 0, "disagree": 0, "too_close_to_tell": 45}}, "r²SCAN+rVV10 against rev-vdW-DF2": {"on_each_member's_sign": {"agree": 0, "disagree": 0, "too_close_to_tell": 10}, "on_each_pair's_order": {"agree": 0, "disagree": 0, "too_close_to_tell": 45}, "mean_difference": 0.0, "mean_absolute_difference_as_percent_of_the_mean_size": null, "mean_absolute_difference_in_changes_between_members_as_percent_of_their_mean_size": null}, "optB88-vdW against rev-vdW-DF2": {"on_each_member's_sign": {"agree": 0, "disagree": 0, "too_close_to_tell": 10}, "on_each_pair's_order": {"agree": 0, "disagree": 0, "too_close_to_tell": 45}, "mean_difference": 0.0, "mean_absolute_difference_as_percent_of_the_mean_size": null, "mean_absolute_difference_in_changes_between_members_as_percent_of_their_mean_size": null}, "RPBE against rev-vdW-DF2": {"on_each_member's_sign": {"agree": 0, "disagree": 0, "too_close_to_tell": 10}, "on_each_pair's_order": {"agree": 0, "disagree": 0, "too_close_to_tell": 45}, "mean_difference": 0.0, "mean_absolute_difference_as_percent_of_the_mean_size": null, "mean_absolute_difference_in_changes_between_members_as_percent_of_their_mean_size": null}}}]}